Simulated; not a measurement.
{"property": "how strain changes a point defect's energies", "host": "zircon-type ZrSiO4", "formula": "ZrSiO4", "defect": "P on a site of Si paired with an interstitial H", "symbol": "P_Si–H_i", "method": "Plane-wave PAW DFT, in a supercell of 180 sites with one k-point away from Γ, Gaussian smearing of 0.01 eV and no symmetry, at 0 K and without vibrations, dispersion or spin–orbit coupling. Each charge starts from its own lowest site, structure and spin, which a search of many sites, rebonded shapes and random moves had found in r²SCAN and HSE06, without strain and with an older build. HSE06 relaxed the atoms to 0.005 eV/Å without strain, and to 0.01 at each strain of the series. DD-r²SCAN and r²SCAN each moved the atoms again, without strain. Each method has its own lattice and elastic constants, and its cutoff's middle is 510 eV in HSE06, 570 eV in DD-r²SCAN and 570 eV in r²SCAN. DD-r²SCAN is a dielectric-dependent global hybrid on r²SCAN, whose 25.7% of exact exchange is the inverse of r²SCAN's optical permittivity. Each relaxed cell was searched for lower electronic states. A strained one starts from the unstrained structure and magnetic order, so another form may come lower under strain. Dipoles come from the stress less the perfect supercell's, averaged over the defect's own symmetry. Charged formation energies have Kumagai and Oba's correction, with r²SCAN's static permittivity and its slope in the strain. Their dipoles take the band edge's own slope, in place of the program's estimated offset.", "known_error": "Against measurements, and as a share of their mean size, HSE06 missed the volumes of 12 dopants in Si, Ge, GaAs and diamond by 20% on average, the pressure shifts of 16 levels in Si, Ge, GaAs and InP by 19%, and the traceless dipoles of 6 defects in Si and diamond by 26%, with every clear sign right. Most of those levels' shifts are largely the band's own. No other host was checked, and so no oxide or nitride.", "definitions": "Strain and stress are positive in tension. The conventional cell's a lies along x and its b in the plane of x and y, and tensors are listed as xx, yy, zz, yz, xz and xy. The elastic dipole is minus the formation energy's slope in the strain, with the atoms' chemical potentials fixed. The relaxation volume is that energy's slope in the pressure, where 1 Å³ is 6.24 meV/GPa. It's the crystal's change of volume at a fixed number of sites. An atom's listed neighbours are only its nearest, and may leave out bonds that are over about a tenth longer. A charged defect's values depend on where its electrons go, and have the Fermi level tied to the valence band's top unless they name the conduction band. Where a strain splits either edge, dipoles and slopes take its mean, while the series takes the highest valence state and the lowest conduction one. Under biaxial strain the crystal is a film on the named plane with a free face, and under uniaxial stress a bar along the named direction with free sides, both by linear elasticity. Slopes are for the printed orientation under each equivalent plane or direction. The series takes at each sign the one that lowers the energy most, as if the defect could turn. Each charge is oriented and turned by itself, so the difference of two charges' printed slopes needn't be a level's. The values hold only for the printed form and its copies under the host's symmetry. Any form on an unlike site or along an unlike bond wasn't strained, though it can lie close in energy and have slopes of the other sign.", "notes": ["At the charge +2: In the search this pair lay above its separated parts at every Fermi level, so it isn't bound, and would last only while they can't move.", "At a volume change of -1.5% in HSE06, the charge -2 may have changed its form, as an atom moved 0.34 Å."], "host_crystal": {"space_group": "I4_1/amd", "a_b_c_Å": {"HSE06": [6.616, 6.616, 5.966], "DD-r²SCAN": [6.585, 6.585, 5.952], "r²SCAN": [6.623, 6.623, 5.988]}, "volume_per_atom_Å3": {"HSE06": 10.88, "DD-r²SCAN": 10.75, "r²SCAN": 10.94}, "bulk_modulus_GPa": {"HSE06": 223, "DD-r²SCAN": 238, "r²SCAN": 223}, "elastic_constants_in_HSE06_GPa": {"C11": 415, "C12": 65, "C13": 156, "C33": 491, "C44": 111, "C66": 50}, "band_gap_eV": {"HSE06": 6.49, "DD-r²SCAN": 7.79, "r²SCAN": 5.24}, "gap_under_pressure_meV_per_GPa": {"HSE06": 27.5, "DD-r²SCAN": 26.8, "r²SCAN": 27.6}, "dipole_to_add_per_unit_charge_for_the_conduction_band_in_HSE06_eV": [6.3, 6.3, 5.6, 0.0, 0.0, 0.0]}, "states": [{"charge": 2, "net_spin_μB": 0, "structure_in_HSE06": {"point_group_within_0.1_Å": "1", "in_words": "One P has 4 O at 1.53 to 1.54 Å, and lies on a site of Si, which in the perfect crystal has 4 neighbours at a mean 1.62 Å. One H lies between the sites, with 1 O at 0.98 Å. The host's other largest moves are O by 0.30 Å.", "nearest_atoms_Å": ["P -1.03 0.70 0.30", "H 1.03 -0.70 -0.30", "O 2.00 -0.54 -0.24", "O -1.05 1.86 -0.69", "O -2.21 0.66 1.27", "O 0.15 0.72 1.29", "O -0.92 -0.49 -0.67"]}, "Bader_charges_and_volumes_in_HSE06": "P +3.89 e and 2.7 Å³; H +0.64 e and 1.4 Å³; the perfect host's O -1.53 e and 13.3 Å³; the perfect host's Si +3.30 e and 2.8 Å³; the perfect host's Zr +2.81 e and 9.5 Å³", "elastic_dipole_eV": {"HSE06": [-0.5, 5.4, -0.9, 0.6, 0.5, -0.6], "DD-r²SCAN": [-0.3, 5.6, -1.8, 0.6, 0.5, -0.6], "r²SCAN": [-0.2, 5.5, -1.5, 0.6, 0.5, -0.6]}, "relaxation_volume_Å3": {"HSE06": 1.3, "DD-r²SCAN": 1.1, "r²SCAN": 1.3}, "relaxation_volume_with_the_Fermi_level_at_the_conduction_band_Å3": {"HSE06": 10.1, "DD-r²SCAN": 9.7, "r²SCAN": 10.1}, "slopes_of_the_formation_energy": {"meV_per_%_of_biaxial_strain": {"(0 0 1)": {"HSE06": -55, "DD-r²SCAN": -64, "r²SCAN": -64}}, "meV_per_%_of_strain_under_uniaxial_stress": {"[1 0 0]": {"HSE06": 5, "DD-r²SCAN": 1, "r²SCAN": -1}, "[0 1 0]": {"HSE06": -57, "DD-r²SCAN": -62, "r²SCAN": -60}}}}, {"charge": 0, "net_spin_μB": 0, "structure_in_HSE06": {"point_group_within_0.1_Å": "m", "in_words": "One P has 1 H at 1.39 Å and 4 O at 1.60 to 1.66 Å, and lies 0.23 Å from a site of Si, which in the perfect crystal has 4 neighbours at a mean 1.62 Å. One H lies between the sites, with 1 P at 1.39 Å.", "nearest_atoms_Å": ["P 0.62 0.00 0.32", "H -0.62 0.00 -0.32", "O 1.03 -1.23 -0.62", "O 1.04 1.22 -0.62", "O -0.34 -0.01 1.63", "O 1.90 0.00 1.37"]}, "Bader_charges_and_volumes_in_HSE06": "P +3.71 e and 3.0 Å³; H -0.64 e and 4.9 Å³", "elastic_dipole_eV": {"HSE06": [-0.9, 0.7, 1.2, 0.0, -3.5, 0.0], "DD-r²SCAN": [-1.2, 0.6, 1.2, 0.0, -3.6, 0.0], "r²SCAN": [-0.8, 0.8, 1.6, 0.0, -3.5, 0.0]}, "relaxation_volume_Å3": {"HSE06": 0.1, "DD-r²SCAN": 0.0, "r²SCAN": 0.2}, "slopes_of_the_formation_energy": {"meV_per_%_of_biaxial_strain": {"(0 0 1)": {"HSE06": 9, "DD-r²SCAN": 13, "r²SCAN": 11}}, "meV_per_%_of_strain_under_uniaxial_stress": {"[1 0 0]": {"HSE06": 13, "DD-r²SCAN": 16, "r²SCAN": 13}, "[0 1 0]": {"HSE06": -4, "DD-r²SCAN": -3, "r²SCAN": -3}}}}, {"charge": -2, "net_spin_μB": 0, "structure_in_HSE06": {"point_group_within_0.1_Å": "1", "in_words": "One P has 1 H at 1.38 Å and 3 O at 1.65 to 1.80 Å, and lies 0.95 Å from a site of Si, which in the perfect crystal has 4 neighbours at a mean 1.62 Å. One H lies between the sites, with 1 P at 1.38 Å. The host's other largest moves are O by 0.55 Å and O by 0.36 Å.", "nearest_atoms_Å": ["P 0.48 0.29 0.40", "H -0.48 -0.29 -0.40", "O 1.73 -0.47 1.16", "O 1.16 0.74 -1.07", "O -0.59 -0.57 1.57"]}, "Bader_charges_and_volumes_in_HSE06": "P +2.20 e and 7.8 Å³; H -0.58 e and 5.3 Å³", "elastic_dipole_eV": {"HSE06": [10.2, 8.7, 24.8, -3.2, -7.9, -0.3], "DD-r²SCAN": [9.6, 7.1, 23.7, -3.6, -7.5, -0.2], "r²SCAN": [9.6, 7.3, 23.2, -3.4, -7.3, -0.2]}, "relaxation_volume_Å3": {"HSE06": 9.0, "DD-r²SCAN": 7.8, "r²SCAN": 8.3}, "relaxation_volume_with_the_Fermi_level_at_the_conduction_band_Å3": {"HSE06": 0.2, "DD-r²SCAN": -0.8, "r²SCAN": -0.5}, "slopes_of_the_formation_energy": {"meV_per_%_of_biaxial_strain": {"(0 0 1)": {"HSE06": -32, "DD-r²SCAN": -17, "r²SCAN": -21}}, "meV_per_%_of_strain_under_uniaxial_stress": {"[1 0 0]": {"HSE06": -23, "DD-r²SCAN": -22, "r²SCAN": -22}, "[0 1 0]": {"HSE06": -7, "DD-r²SCAN": 5, "r²SCAN": 2}}}}], "levels": [{"transition": "(+2/0)", "above_the_valence_band_eV": {"HSE06": 4.3, "DD-r²SCAN": 5.02, "r²SCAN": 3.39}, "growth_of_its_distance_from_the_valence_band_meV_per_GPa": {"HSE06": -4, "DD-r²SCAN": -3, "r²SCAN": -3}, "growth_of_its_distance_from_the_conduction_band_meV_per_GPa": {"HSE06": 31, "DD-r²SCAN": 30, "r²SCAN": 31}}, {"transition": "(0/-2)", "above_the_valence_band_eV": {"HSE06": 5.88, "DD-r²SCAN": 6.73, "r²SCAN": 5.0}, "growth_of_its_distance_from_the_valence_band_meV_per_GPa": {"HSE06": 28, "DD-r²SCAN": 24, "r²SCAN": 25}, "growth_of_its_distance_from_the_conduction_band_meV_per_GPa": {"HSE06": 0, "DD-r²SCAN": 2, "r²SCAN": 2}}], "agreement_of_the_methods": "Each of the defect's volumes and slopes has 3 methods. Of the 12 that aren't close to zero, they differ on the sign of 1 (the volume of the charge -2 at the conduction band), and their range is a median 13% of the largest size. They agree on the order of the charges' volumes.", "series_in_HSE06": {"hydrostatic_pressure": {"volume_change_%": [-1.5, 0.0, 1.5], "pressure_GPa": [3.49, 0.0, -3.21], "band_gap_eV": [6.585, 6.493, 6.4], "charge_+2": {"change_in_formation_energy_meV": [28, 0, -29], "the_same_at_the_conduction_band_meV": [212, 0, -216], "mean_distance_from_P_to_its_4_nearest_O_Å": [1.531, 1.535, 1.538], "mean_distance_from_H_to_its_1_nearest_O_Å": [0.981, 0.98, 0.979]}, "charge_0": {"change_in_formation_energy_meV": [1, 0, -5], "mean_distance_from_P_to_its_1_nearest_H_Å": [1.389, 1.39, 1.391], "mean_distance_from_H_to_its_1_nearest_P_Å": [1.389, 1.39, 1.391]}, "charge_-2": {"change_in_formation_energy_meV": [156, 0, -204], "mean_distance_from_P_to_its_1_nearest_H_Å": [1.389, 1.382, 1.378], "mean_distance_from_H_to_its_1_nearest_P_Å": [1.389, 1.382, 1.378]}, "(+2/0)_above_the_valence_band_eV": [4.282, 4.296, 4.308], "(0/-2)_above_the_valence_band_eV": [5.962, 5.885, 5.785]}, "biaxial_strain_on_(0 0 1)": {"strain_%": [-2.0, -1.0, 0.0, 1.0, 2.0], "stress_GPa": [-8.5, -4.03, 0.0, 3.61, 6.8], "volume_change_per_unit_strain": 1.37, "band_gap_eV": [6.677, 6.583, 6.493, 6.401, 6.307], "rise_of_the_valence_top_beyond_its_mean_slope_meV": [0, 2, 0, 2, 7], "charge_+2": {"change_in_formation_energy_meV": [107, 60, 0, -54, -106], "the_same_at_the_conduction_band_meV": [474, 240, 0, -238, -479], "mean_distance_from_P_to_its_4_nearest_O_Å": [1.53, 1.532, 1.535, 1.537, 1.538], "mean_distance_from_H_to_its_1_nearest_O_Å": [0.983, 0.981, 0.98, 0.979, 0.978]}, "charge_0": {"change_in_formation_energy_meV": [-37, -14, 0, 5, 0], "mean_distance_from_P_to_its_1_nearest_H_Å": [1.387, 1.389, 1.39, 1.391, 1.393], "mean_distance_from_H_to_its_1_nearest_P_Å": [1.387, 1.389, 1.39, 1.391, 1.393]}, "charge_-2": {"change_in_formation_energy_meV": [21, 15, 0, -46, -119], "mean_distance_from_P_to_its_1_nearest_H_Å": [1.383, 1.382, 1.382, 1.381, 1.381], "mean_distance_from_H_to_its_1_nearest_P_Å": [1.383, 1.382, 1.382, 1.381, 1.381]}, "(+2/0)_above_the_valence_band_eV": [4.224, 4.259, 4.296, 4.325, 4.349], "(0/-2)_above_the_valence_band_eV": [5.914, 5.899, 5.885, 5.86, 5.825]}, "uniaxial_stress_along_[1 0 0]_unless_another_is_named": {"strain_%": [-1.0, 0.0, 1.0], "stress_GPa": [-3.79, 0.0, 3.49], "volume_change_per_unit_strain": 0.65, "band_gap_eV": [6.536, 6.493, 6.449], "charge_+2": {"direction": ["[1 0 0]", null, "[0 1 0]"], "change_in_formation_energy_meV": [-5, 0, -59], "the_same_at_the_conduction_band_meV": [81, 0, -148], "mean_distance_from_P_to_its_4_nearest_O_Å": [1.534, 1.535, 1.536], "mean_distance_from_H_to_its_1_nearest_O_Å": [0.981, 0.98, 0.98]}, "charge_0": {"direction": ["[1 0 0]", null, "[0 1 0]"], "change_in_formation_energy_meV": [-16, 0, -4], "mean_distance_from_P_to_its_1_nearest_H_Å": [1.389, 1.39, 1.39], "mean_distance_from_H_to_its_1_nearest_P_Å": [1.389, 1.39, 1.39]}, "charge_-2": {"direction": ["[0 1 0]", null, "[1 0 0]"], "change_in_formation_energy_meV": [-6, 0, -28], "mean_distance_from_P_to_its_1_nearest_H_Å": [1.385, 1.382, 1.383], "mean_distance_from_H_to_its_1_nearest_P_Å": [1.385, 1.382, 1.383]}, "(+2/0)_above_the_valence_band_eV": [4.29, 4.296, 4.323], "(0/-2)_above_the_valence_band_eV": [5.89, 5.885, 5.873]}}, "run_times": ["HSE06 relaxation and search for lower states of the perfect supercell, in the DFT code (180 atoms): 40 s on one H100.", "HSE06 relaxation and search for lower states, in the DFT code, 3 runs (181 atoms): 38 to 46 s each on one H100.", "HSE06 relaxations and searches for lower states under strain of the perfect supercell, in the DFT code, 4 runs (180 atoms): 57 to 122 s each on one H200.", "HSE06 relaxations and searches for lower states under strain, in the DFT code, 3 runs (181 atoms): 263 to 266 s each on one H100.", "DD-r²SCAN relaxation and search for lower states of the perfect supercell, in the DFT code (180 atoms): 60 s on one H100.", "DD-r²SCAN relaxation and search for lower states, in the DFT code, 3 runs (181 atoms): 52 to 65 s each on one H100.", "r²SCAN relaxation and search for lower states of the perfect supercell, in the DFT code (180 atoms): 416 s on 8 vCPUs (AMD EPYC).", "r²SCAN relaxation and search for lower states, in the DFT code, 3 runs (181 atoms): 309 to 428 s each on 8 vCPUs (AMD EPYC 9755)."]}